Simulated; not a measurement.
{"formula": "Ga2GeO4", "space_group": "Ama2", "property": "Bader charges", "method": {"name": "r²SCAN, with Bader's analysis of the density", "program": "our DFT code", "known_error": "In our tests on over 100 crystals, our DFT code's and VASP's mean charges of an element differed by 0.01 e in the median, and by about 0.3 e at most, in perchlorates, where our DFT code's match a calculation with all the electrons."}, "notes": ["A Bader charge is not an oxidation state: in a salt it's usually smaller, and in an alloy it also counts how the atoms share the space.", "Our own script averages the atoms' charges, and gives any maximum of the density on a bond between two like atoms of a non-metal or metalloid to those atoms.", "The remaining notes are on the crystal's structure and ground state.", "The gap in r²SCAN is typically 20 to 30% too narrow, by our tests."], "structure": {"cell": {"a": 8.284, "b": 9.78, "c": 5.077}, "sites": [["Ga", "8c", 0.0505, 0.1667, 0], ["Ge", "4b", 0.25, 0.0807, 0.4879], ["O", "4a", 0, 0, 0.1148], ["O", "4b", 0.25, 0.1902, 0.1768], ["O", "8c", 0.0786, 0.1971, 0.6438]], "relaxed_in": "r²SCAN", "starting_structure": "a guess, made by putting other elements into another crystal's structure, and relaxing or resizing it with learned potentials"}, "values": {"mean_charges_e": {"Ga": 1.95, "Ge": 1.36, "O": -1.32}, "mean_basin_volumes_Å3": {"Ga": 9.1, "Ge": 20.7, "O": 15.9}}, "ground_state": {"method": "r²SCAN", "program": "our DFT code", "energy_above_hull_meV_per_atom": 124, "magnetic_order": "none"}, "run_times": {"this_property": ["Our DFT code, r²SCAN single point with Bader charges (14 atoms, 192 k-points): 25 s on 4 vCPUs (AMD EPYC)."]}}